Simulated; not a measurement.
{"formula": "V3W2Si3", "space_group": "Ibam", "property": "Bader charges", "method": {"name": "r²SCAN, with Bader's analysis of the density", "program": "our DFT code", "known_error": "In our tests on over 100 crystals, our DFT code's and VASP's mean charges of an element differed by 0.01 e in the median, and by about 0.3 e at most, in perchlorates, where our DFT code's match a calculation with all the electrons."}, "notes": ["Sites are numbered by element in the order of the structure's list, and are given only where an element's atoms differ by 0.05 e or more.", "A Bader charge is not an oxidation state: in a salt it's usually smaller, and in an alloy it also counts how the atoms share the space.", "Our own script averages the atoms' charges, and gives any maximum of the density on a bond between two like atoms of a non-metal or metalloid to those atoms.", "Electrons between the atoms, as in an electride, count as an atom's unless the density has a maximum there.", "The values leave out spin–orbit coupling."], "values": {"mean_charges_e": {"V": 0.86, "W": 0.08, "Si": -0.91}, "charges_of_unlike_sites_e": {"V1": 0.79, "V2": 0.9, "Si1": -0.8, "Si2": -0.97}, "mean_basin_volumes_Å3": {"V": 10.2, "W": 15.9, "Si": 14.9}}, "structure": {"cell": {"a": 9.448, "b": 9.516, "c": 4.766}, "sites": [["V", "4a", 0, 0, 0.25], ["V", "8j", 0.0753, 0.2761, 0], ["W", "8j", 0.2257, 0.5775, 0], ["Si", "4b", 0.5, 0, 0.25], ["Si", "8j", 0.1621, 0.8333, 0]], "relaxed_in": "r²SCAN", "starting_structure": "a guess, made by putting other elements into another crystal's structure, and relaxing or resizing it with learned potentials"}, "ground_state": {"method": "r²SCAN", "program": "our DFT code", "energy_above_hull_meV_per_atom": 0, "magnetic_order": "none"}, "run_times": {"this_property": ["Our DFT code, r²SCAN single point with Bader charges (16 atoms, 540 k-points): 29 s on 16 vCPUs (AMD EPYC)."]}}